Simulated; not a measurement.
{"formula": "Fr2K3H5", "space_group": "C2/m", "property": "effective masses", "method": {"name": "r²SCAN+rVV10 without spin–orbit coupling or phonons, as the bare bands' conductivity masses, averaged over each edge's carriers at 300 K", "program": "The DFT code and BoltzTraP2 26.3.1", "known_error": "In our tests against HSE06 with spin–orbit coupling, r²SCAN's mean masses were 8% off for the electrons of 12 semiconductors and 13% off for the holes of nine, which were mostly too light."}, "notes": ["A carrier's mass is the harmonic mean over directions.", "The distance to the next band is the least at one k-point, among the states within 0.1 eV of the edge.", "Spin–orbit coupling on its heavy atoms can change the masses markedly.", "Coordinates of k are in the reciprocal axes of the conventional cell.", "The remaining notes are on the crystal's structure and ground state.", "Nearly all the compounds of Fr from which the hull is built are copies of like elements' compounds, so a missing competing phase is likelier than usual.", "The gap in r²SCAN+rVV10 is typically 20 to 30% too narrow, by our tests."], "structure": {"cell": {"a": 14.664, "b": 4.25, "c": 10.506, "beta": 125.49}, "sites": [["Fr", "4i", 0.1743, 0, 0.7679], ["K", "2a", 0, 0, 0], ["K", "4i", 0.3868, 0, 0.6227], ["H", "2d", 0, 0.5, 0.5], ["H", "4i", 0.1925, 0, 0.3161], ["H", "4i", 0.4159, 0, 0.0878]], "relaxed_in": "r²SCAN+rVV10", "starting_structure": "a guess, made by putting other elements into another crystal's structure, with its cell estimated from like compounds, by learned potentials and a fit to DFT's volumes"}, "values": {"electron_mass_mₑ": 0.49, "electron_masses_by_direction_mₑ": {"at 2° from [10−1]": 0.46, "along b": 0.5, "at 21° from [101]": 0.53}, "electron_density_of_states_mass_mₑ": 0.61, "effective_density_of_conduction_states_at_300_K_per_cm3": 1.2e+19, "conduction_bottom_at": "zone-boundary point k = (0, 0, 0.5)", "distance_to_the_next_conduction_band_eV": 0.8, "hole_mass_mₑ": 1.6, "hole_masses_by_direction_mₑ": {"at 2° from the normal to the ab plane": 0.89, "at 2° from a": 2.0, "along b": 3.1}, "hole_density_of_states_mass_mₑ": 1.9, "effective_density_of_valence_states_at_300_K_per_cm3": 6.4e+19, "valence_top_at": "zone-boundary point k = (1, 0, −0.5)", "distance_to_the_next_valence_band_eV": 0.21}, "ground_state": {"method": "r²SCAN+rVV10", "program": "dft", "energy_above_hull_meV_per_atom": 16, "magnetic_order": "none"}, "run_times": {"this_property": ["r²SCAN+rVV10 single point with band energies, 5 runs (10 atoms, 40 k-points): from 11 s (bands at 58 k-points) to 25 s (bands at 320 k-points) on 16 vCPUs, summing to 87 s.", "BoltzTraP2, band interpolation and Boltzmann transport (10 atoms, 4 bands, 555 irreducible k-points): 6 s on 4 vCPUs (AMD EPYC).", "Together these used 24 vCPU-minutes."]}}